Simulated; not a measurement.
{"title": "Electromigration barriers: the Rh vacancy in Rh", "crystal": {"formula": "Rh", "structure": "fcc", "space group": "Fm-3m (225)", "r²SCAN conventional cell's edges in Å, and its angles": [3.801, 3.801, 3.801, 90.0, 90.0, 90.0]}, "method": "Plane-wave PAW DFT in our DFT code, in a periodic cell of 108 sites, at the perfect crystal's lattice at 0 K, with no spin–orbit coupling or zero-point energy. The learned potential PET-MAD proposed the starting structures, and gives none of the values. Structures and vibrations are r²SCAN's, without spin, with 0.25 eV of Gaussian smearing and k-points about 0.19 Å⁻¹ apart. Energies are single points on an interpolated mesh that is three times as fine, extrapolated from 0.15 eV of smearing to none, each with a search for lower electronic and magnetic states at 0.39 Å⁻¹. PBEsol and RPBE take those structures, scaled to their own volumes of the crystal. The smooth cutoff's middle is 450 eV in r²SCAN and 360 eV in the others. Each energy is corrected to zero pressure, by r²SCAN's stress and bulk modulus.", "lab_check": "This method missed its lab check. The main method differed from the measured values of 12 energies of vacancies' formation and migration by 12% on average; 5 elements' activation energies of self-diffusion by 3% on average; 5 elements' diffusion coefficients at high temperatures by a factor of 6.9 on average (all too low); 7 tracers' activation energies in compounds by 27% on average (5 too high); and 4 tracers' diffusion coefficients in compounds by a factor of 110 on average (all too low). Those are in Al, Co, Cu, Mo, MoSi2, Ni2Si, Ni3Al, NiAl, TiAl and W, and we found no firm value for Ru, Rh or Ir. Only the compounds' tracers were outside our limits. Compounds were taken as exactly stoichiometric, though a slight excess of one element can move their energies by more than these misses.", "our_tests": "In r²SCAN, in five or six crystals of high symmetry, cells of over twice the size moved 24 single defects' formation energies by 2% on average (0.13 eV at most), and 10 vacancies' barriers by 2% (0.08 eV). One of those cells' 9 searches for an interstitial missed its lowest form, by 0.2 eV. Denser k-points moved such energies by under 1% on average, and prefactors by up to threefold. A second search, on another potential, repeated 20 of 20 defects' barriers, and VASP's single points differed on 13 by under 1% on average (0.04 eV at most). A search can still miss a lower form or route. ", "about": "As this defect travels it carries 1 Rh atom the other way. A migration barrier is the highest saddle of the lowest route found on which the defect advances without end, over the lowest form that has the same atoms, which needn't lie on that route. How much it carries depends on its number too, so the activation energy adds its formation energy, with atoms taken from or given to the bulk. Rates are from classical harmonic transition-state theory, with the forms in equilibrium with each other, and are poor for barriers under about 0.15 eV. All methods use r²SCAN's vibrations of all the free atoms, in which any mode under 1.0 THz counts as that, but for a saddle's unstable one. Diffusion is that of a walk on the listed hops. A hop with no prefactor of its own takes that of r²SCAN's limiting one, and a form with no vibrations of its own takes the entropy of r²SCAN's lowest. The walk's count of parallel paths can be threefold off. The temperatures stand for a working chip, an accelerated test and the hottest step in making its wiring, at zero pressure. The current's force isn't calculated here. Lengths are in Å, volumes in Å³, charges in e and moments in μB. Bader charges are rough, and are left out where the program found their basins unstable.", "search": {"about": "The potential tried hops of near atoms into an empty site, and of two in a chain where one alone fell back. The defect had to stay within about 5 Å across, with at most three further misplaced atoms or empty sites. It sought no saddle over 7 eV. r²SCAN screened the likely hops by single points, and refined the lowest routes by climbing-image elastic bands.", "on the potential": {"forms": 1, "elastic bands": 2}, "in r²SCAN": {"single points": 3, "relaxations": 1, "elastic bands": 1}}, "formation energy of its lowest form, eV": {"r²SCAN": 1.8, "PBEsol": 2.05, "RPBE": 1.68, "spread": "0.37 eV, or 20% of their mean size"}, "supercell": [[0.0, 11.4019, 0.0], [0.0, 0.0, 11.4019], [11.4019, 0.0, 0.0]], "perfect crystal, in r²SCAN": {"Rh": {"mean Bader volume": 13.7}}, "forms, with energies over each method's lowest": [{"form": 1, "energy, eV": {"r²SCAN": 0.0, "PBEsol": 0.0, "RPBE": 0.0}, "in r²SCAN": {"parts": [{"part": "Rh vacancy", "neighbours": {"Rh": "12 at 2.65"}, "neighbours in the perfect cell": {"Rh": "12 at 2.69"}}], "structure": {"elements, in order": "Rh107", "positions": [[9.4725, 1.8713, 0.0], [9.473, 0.0, 1.8718], [3.819, 0.0, 0.0], [5.7298, 1.8714, 0.0], [7.6013, 3.7823, 0.0], [9.5004, 5.7008, 0.0], [5.7297, -0.0001, 1.8717], [7.6012, 1.8715, 1.8717], [9.4999, 3.7964, 1.8987], [7.6012, 0.0001, 3.7825], [9.5, 1.8987, 3.7965], [9.5005, 0.0001, 5.701], [-0.0183, 0.0, 0.0], [1.9003, 1.8991, 0.0], [3.8073, 3.7938, 0.0001], [5.7021, 5.7009, 0.0], [7.6013, 7.6194, -0.0001], [9.4728, 9.5304, 0.0], [1.9003, 0.0, 1.8992], [3.8049, 1.8986, 1.8988], [5.7026, 3.7964, 1.8987], [7.6013, 5.7008, 1.8992], [9.4999, 7.6054, 1.8987], [3.8072, -0.0002, 3.7941], [5.7024, 1.8987, 3.7965], [7.6012, 3.7939, 3.7941], [9.5024, 5.7008, 3.8016], [5.702, 0.0, 5.701], [7.6012, 1.8992, 5.701], [9.5024, 3.8016, 5.701], [7.6012, 0.0001, 7.6194], [9.5, 1.8987, 7.6054], [9.4728, 0.0001, 9.5302], [-0.0067, 3.7939, 0.0], [1.9003, 5.7008, 0.0], [3.8074, 7.6078, 0.0001], [5.7298, 9.5304, 0.0], [-0.0042, 1.8987, 1.8987], [1.9003, 3.8014, 1.9011], [3.7997, 5.7009, 1.9011], [5.7027, 7.6055, 1.8987], [7.6013, 9.5302, 1.8717], [-0.0066, -0.0001, 3.7941], [1.9004, 1.9011, 3.8016], [3.8031, 3.7982, 3.7982], [5.7002, 5.7009, 3.8016], [7.6013, 7.6078, 3.794], [9.4999, 9.5032, 3.7965], [1.9003, -0.0001, 5.701], [3.7997, 1.9012, 5.7009], [5.7001, 3.8016, 5.701], [7.6013, 5.7009, 5.701], [9.5024, 7.6002, 5.701], [3.8073, -0.0001, 7.6079], [5.7024, 1.8987, 7.6054], [7.6012, 3.7939, 7.6079], [9.5024, 5.7008, 7.6003], [5.7296, 0.0, 9.5302], [7.6012, 1.8715, 9.5302], [9.4999, 3.7963, 9.5032], [-0.0067, 7.6078, 0.0], [1.9003, 9.5026, 0.0001], [0.001, 5.7008, 1.9011], [1.9003, 7.6002, 1.9011], [3.8048, 9.5031, 1.8987], [-0.0024, 3.7982, 3.7982], [1.9004, 5.7009, 3.8016], [3.8031, 7.6037, 3.7981], [5.7027, 9.5032, 3.7965], [0.001, 1.9012, 5.7009], [1.9004, 3.8016, 5.7009], [3.7996, 5.701, 5.7009], [5.7001, 7.6003, 5.7009], [7.6013, 9.5026, 5.701], [-0.0065, 0.0, 7.6079], [1.9004, 1.9011, 7.6003], [3.803, 3.7982, 7.6037], [5.7001, 5.7009, 7.6003], [7.6013, 7.6077, 7.6079], [9.4999, 9.5032, 7.6054], [1.9004, 0.0, 9.5027], [3.8049, 1.8986, 9.5032], [5.7025, 3.7964, 9.5033], [7.6013, 5.7008, 9.5027], [9.4999, 7.6054, 9.5032], [-0.0042, 9.5032, 1.8987], [-0.0025, 7.6037, 3.7981], [1.9003, 9.5006, 3.8016], [0.0011, 5.701, 5.701], [1.9003, 7.6003, 5.701], [3.7997, 9.5006, 5.701], [-0.0023, 3.7981, 7.6037], [1.9003, 5.701, 7.6003], [3.8032, 7.6037, 7.6038], [5.7027, 9.5031, 7.6054], [-0.0041, 1.8986, 9.5032], [1.9003, 3.8015, 9.5008], [3.7997, 5.7009, 9.5008], [5.7026, 7.6054, 9.5032], [7.6013, 9.5303, 9.5302], [0.0009, 9.5007, 5.701], [-0.0025, 7.6037, 7.6038], [1.9003, 9.5006, 7.6004], [0.001, 5.7008, 9.5008], [1.9003, 7.6002, 9.5008], [3.8049, 9.5031, 9.5033], [-0.0042, 9.5032, 9.5032]]}}}], "hops, with energies likewise": [{"hop": 1, "from form": 1, "to form": 1, "moves": ["Rh goes 2.61 Å along about ⟨110⟩, from Rh's site to Rh's site"], "saddle, eV": {"r²SCAN": 1.9, "PBEsol": 2.02, "RPBE": 1.75}, "r²SCAN Vineyard prefactor from form 1, THz": 25.0}], "directions": {"in any direction": {"the hops in one period of r²SCAN's route, each in some orientation and sense": [1], "limiting hop": {"r²SCAN": 1, "PBEsol": 1, "RPBE": 1}, "migration barrier, eV": {"r²SCAN": 1.9, "PBEsol": 2.02, "RPBE": 1.75, "spread": "0.28 eV, or 15% of their mean size"}, "activation energy, with its formation, eV": {"r²SCAN": 3.7, "PBEsol": 4.08, "RPBE": 3.43, "spread": "0.64 eV, or 17% of their mean size"}, "r²SCAN migration volume": 3.0, "r²SCAN barrier in the fixed cell, with the structures' own k-points and smearing, eV": {"our DFT code": 1.85, "VASP's single points on our DFT code's structures": 1.85}, "rates": {"r²SCAN unstable mode, i THz": 2.9, "r²SCAN Vineyard prefactor from form 1, in the fixed cell, THz": 25.0, "prefactor with thermal expansion, as used, THz": 130.0, "log10 of the passages over one such saddle each way, per second, over the number of defects in the lowest form": {"100 °C": {"r²SCAN": -11.5, "PBEsol": -13.2, "RPBE": -9.5, "spread": 3.7}, "300 °C": {"r²SCAN": -2.6, "PBEsol": -3.7, "RPBE": -1.3, "spread": 2.4}, "400 °C": {"r²SCAN": -0.1, "PBEsol": -1.0, "RPBE": 1.0, "spread": 2.0}}}, "log10 of the defect's own diffusion coefficient at 300 °C, in cm²/s": {"r²SCAN": -17.4, "PBEsol": -18.5, "RPBE": -16.1}, "limiting saddle, in r²SCAN": {"moving atoms": [{"element": "Rh", "off the straight line": 0.0, "neighbours": {"Rh": "4 at 2.46, 4 at 2.90"}, "Bader charge": 0.08, "Bader volume": 16.4}], "structure": {"elements, in order": "Rh107", "positions": [[8.5506, 0.9521, 0.0002], [9.5338, -0.0323, 2.0335], [3.8204, -0.0008, 0.0], [5.7916, 1.845, 0.0], [7.6566, 3.7097, 0.0], [9.5023, 5.681, 0.0], [5.7222, -0.0106, 1.8863], [7.5689, 1.9325, 2.0348], [9.5121, 3.7792, 1.8862], [7.5854, -0.016, 3.8194], [9.5175, 1.9161, 3.8194], [9.5054, -0.0039, 5.701], [-0.0901, 0.0548, 0.0], [1.8807, 1.9009, 0.0], [3.813, 3.7963, 0.0], [5.7053, 5.6885, 0.0], [7.6006, 7.6209, 0.0], [9.4466, 9.5917, 0.0], [1.8905, 0.0004, 1.8838], [3.8106, 1.8997, 1.8837], [5.7027, 3.7988, 1.906], [7.6018, 5.691, 1.8837], [9.5011, 7.6111, 1.8838], [3.803, -0.001, 3.7833], [5.6776, 1.9002, 3.818], [7.6013, 3.8239, 3.8181], [9.5026, 5.6985, 3.7832], [5.6838, -0.0048, 5.7009], [7.5975, 1.904, 5.7009], [9.5063, 3.8178, 5.701], [7.5854, -0.016, 7.5824], [9.5175, 1.9161, 7.5824], [9.5335, -0.0322, 9.3684], [-0.026, 3.7745, 0.0], [1.9058, 5.7065, 0.0], [3.7951, 7.5957, 0.0], [5.7272, 9.5276, 0.0001], [-0.0212, 1.9107, 1.8862], [1.8989, 3.803, 1.8953], [3.8052, 5.6964, 1.9075], [5.6986, 7.6027, 1.8953], [7.5908, 9.5228, 1.8861], [0.0232, 0.0, 3.8179], [1.898, 1.9013, 3.7831], [3.7978, 3.7996, 3.8025], [5.7019, 5.7037, 3.8025], [7.6003, 7.6036, 3.7831], [9.5015, 9.4783, 3.8179], [1.9243, 0.0006, 5.701], [3.7765, 1.8998, 5.701], [5.6895, 3.812, 5.701], [7.6018, 5.725, 5.701], [9.501, 7.5772, 5.701], [3.803, -0.001, 7.6187], [5.6776, 1.9002, 7.5839], [7.6013, 3.824, 7.5839], [9.5026, 5.6985, 7.6187], [5.7222, -0.0107, 9.5156], [7.569, 1.9324, 9.3671], [9.5122, 3.7793, 9.5157], [-0.0043, 7.6135, 0.0], [1.8881, 9.5057, 0.0], [0.0024, 5.6994, 1.8953], [1.8958, 7.6057, 1.9077], [3.8022, 9.4991, 1.8954], [0.003, 3.8036, 3.8002], [1.899, 5.6995, 3.7971], [3.802, 7.6025, 3.7971], [5.6979, 9.4986, 3.8003], [0.0172, 1.905, 5.7009], [1.9052, 3.8049, 5.701], [3.796, 5.7055, 5.701], [5.6966, 7.5964, 5.7009], [7.5966, 9.4843, 5.7009], [0.0231, 0.0001, 7.5841], [1.8979, 1.9012, 7.6189], [3.7978, 3.7996, 7.5994], [5.7019, 5.7037, 7.5994], [7.6003, 7.6035, 7.6188], [9.5015, 9.4783, 7.5841], [1.8905, 0.0004, 9.5181], [3.8106, 1.8997, 9.5182], [5.7027, 3.7988, 9.4959], [7.6018, 5.6909, 9.5182], [9.5011, 7.6111, 9.5181], [-0.0019, 9.5035, 1.906], [-0.001, 7.5984, 3.8025], [1.9032, 9.5025, 3.8025], [0.0045, 5.7057, 5.701], [1.9049, 7.5966, 5.701], [3.7958, 9.4971, 5.701], [0.003, 3.8035, 7.6016], [1.899, 5.6995, 7.6048], [3.802, 7.6025, 7.6048], [5.698, 9.4985, 7.6016], [-0.0212, 1.9107, 9.5158], [1.8988, 3.8029, 9.5067], [3.8051, 5.6964, 9.4944], [5.6986, 7.6027, 9.5066], [7.5908, 9.5227, 9.5158], [0.0115, 9.4901, 5.701], [-0.001, 7.5984, 7.5995], [1.9031, 9.5026, 7.5994], [0.0024, 5.6994, 9.5065], [1.8959, 7.6057, 9.4943], [3.8022, 9.4991, 9.5065], [-0.002, 9.5035, 9.496]]}}}}, "repeated in a cell of 256 sites, with no vibrations": {"formation energy, eV": {"r²SCAN": 1.78, "PBEsol": 2.03, "RPBE": 1.67}, "migration barrier, eV": {"in any direction": {"r²SCAN": 1.92, "PBEsol": 2.04, "RPBE": 1.77}}}, "for reference, copper's vacancy, calculated alike": {"migration barrier, eV": {"r²SCAN": 0.81, "PBEsol": 0.82, "RPBE": 0.69}, "activation energy, with its formation, eV": {"r²SCAN": 1.96, "PBEsol": 2.07, "RPBE": 1.68}}, "run_times": ["r²SCAN relaxation of the crystal, and its stresses in each functional, in our DFT code (1 atoms): 19 s on 16 vCPUs (AMD EPYC).", "r²SCAN relaxation in our DFT code (108 atoms): 18 s on 16 vCPUs (AMD EPYC).", "r²SCAN single point, with a search for lower electronic states, in our DFT code, 6 runs (107 to 256 atoms): 19 to 118 s each on one H200.", "PBEsol single point, with a search for lower electronic states, in our DFT code, 6 runs (107 to 256 atoms): 14 to 31 s each on one H200.", "RPBE single point, with a search for lower electronic states, in our DFT code, 6 runs (107 to 256 atoms): 14 to 77 s each on one H200.", "r²SCAN vibrations in our DFT code, 4 runs (107 to 108 atoms): 14 to 273 s each on one H200.", "search for forms and paths on a learned potential, 2 runs (107 to 255 atoms): 86 to 297 s each on 16 vCPUs (AMD EPYC, Intel Xeon).", "r²SCAN single points on proposed structures in our DFT code (107 atoms): 208 s on 16 vCPUs (AMD EPYC).", "r²SCAN relaxation in our DFT code, 3 runs (107 to 256 atoms): 10 to 15 s each on one H200.", "r²SCAN climbing-image elastic band in our DFT code, 2 runs (107 to 255 atoms): 36 to 80 s each on one H200.", "r²SCAN single points on proposed structures in our DFT code (255 atoms): 27 s on one H200."]}